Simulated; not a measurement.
{"title": "C dissolved in PtAl₂, between its sites and at its vacancies", "series": ["C in intermetallic compounds, at vacancies", "C in intermetallic compounds, between the sites", "Light impurities in PtAl₂, at Al vacancies", "Light impurities in PtAl₂, at Pt vacancies", "Light impurities in PtAl₂, between the sites"], "method": "Plane-wave PAW DFT in VASP 6.6.1, in a neutral periodic cell of the ideal crystal, of fixed size, with no spin–orbit coupling. The supercells have no spin, though PBEsol tested the guest's main structures for a moment. The learned potentials PET-OMat-S 1.0 and PET-MAD-S 1.6 proposed structures and shaped the optimiser's steps, and give none of the values. r²SCAN relaxed them with quicker settings: a coarse 2×2×2 k-mesh, a smearing of 0.2 eV, a cutoff of 400 eV, and softer PAW datasets, some with fewer semicore shells. Those also gave the guest's force constants, by central differences with the host held still. Its final energies are single points at 500 eV, with the recommended or harder datasets, on a 5×5×5 mesh in the coarse mesh's density (Harris's energy), extrapolated from a smearing of 0.1 eV to none. For those each structure was given any symmetry that it had within 0.1 Å, and stretched to those datasets' lattice, which was relaxed at 800 eV. r²SCAN+rVV10, PBEsol and RPBE gave single points at those structures on the coarse mesh, stretched to each one's own lattice (for r²SCAN+rVV10 only to first order, by the pressure), and take r²SCAN's correction for the mesh and its force constants. Each relaxed its own gases and elements.", "search": "Each potential relaxed the guest from starts all over the crystal and within 2.8 Å of each vacancy, and shook the lowest forms. Forms with a neighbour of another element in the vacancy, and the guest at that neighbour's site, were also sought. r²SCAN screened the unlike low ones by single points, and relaxed the likeliest. A lower form can be missed, and the guest meets no other defect or guest. Twenty random cases were searched again, harder and from another seed but with the same potentials. They gave no lower interstitial, and one trap that was 0.04 eV lower. ", "definitions": "A solution energy is that of putting one guest atom in the crystal, in the lowest form found, and is positive where that costs energy. It's static unless it has the zero-point energies, of the guest and the gas alone. At a vacancy the guest may take the empty site or lie beside it, and the removed atom joins its own pure element (face-centred cubic Al; face-centred cubic Pt), so those energies are lower in a crystal that is poor in that element, and the sites are not for one equilibrium. A binding energy is that gained when an interstitial guest meets a vacancy that is already there. A solubility is the guests per host atom in equilibrium with 1 bar of each named gas, for an ideal gas and guests that don't meet. Above about −2 it only says how far the guest's activity must fall for the solution to be dilute, and any compound that the guest forms with the host would cap it. Values at a temperature count the guest's own harmonic vibrations and its equivalent places, but not the host's vibrations, expansion, melting or changes of phase, which can be worth a decade or two. A relaxation volume is the defect's swelling of the crystal at a fixed shape: the rise in the cell's pressure times its volume, over the bulk modulus for an even scaling of the perfect crystal. A free crystal's can differ much where the crystal is anisotropic or its atoms shift under pressure, and a small one even in sign. The strain energy is roughly what the even swelling would release, and hasn't been taken off.", "known_errors": "We found no sound measurement for this sort of guest and host, so these values are unchecked. In tests, a still finer mesh moved solution and binding energies by up to 0.07 eV (6%) in eight cases, harder datasets at 600 eV by up to 0.04 eV (1%) in six, and a self-consistent density moved five solution energies by up to 0.03 eV (1%). Seventeen metals' vacancies were within 3% of a second program's. The fine mesh's own correction can be 0.6 eV (20 to 60%), so the other methods, which borrow it, aren't wholly independent. The cell's size wasn't tested. Relaxation volumes come from the coarse mesh, and were up to 12% off for five interstitials, and probably about 20% for copper's vacancy, though one doubtful test gave 50%.", "doubts": ["Some of these results are doubtful; see the notes after them."], "host": {"name": "PtAl₂", "structure": "fluorite", "space_group": "Fm-3m (225)", "r²SCAN lattice constants, Å": [5.902, 5.902, 5.902], "r²SCAN bulk modulus, under a uniform stretch with no relaxation, GPa": 143, "supercell": "96 sites, about 12 Å or more from their images", "formation energy, eV per atom": {"r²SCAN": -0.98, "r²SCAN+rVV10": -0.95, "PBEsol": -0.87, "RPBE": -0.89}, "r²SCAN mean Bader charges, e": {"Pt": -3.83, "Al": 1.91}}, "forms": {"as an interstitial": {"solution energy, eV": {"from diamond": {"static": {"r²SCAN": 2.24, "r²SCAN+rVV10": 2.17, "PBEsol": 2.17, "RPBE": 2.28}}, "from CH₄, leaving H₂": {"static": {"r²SCAN": 3.59, "r²SCAN+rVV10": 3.39, "PBEsol": 3.46, "RPBE": 3.73}, "with zero-point energies": {"r²SCAN": 3.0, "r²SCAN+rVV10": 2.8, "PBEsol": 2.88, "RPBE": 3.16}}}, "agreement": "r²SCAN, r²SCAN+rVV10, PBEsol and RPBE put the static solution energy from diamond from 2.17 to 2.28 eV, a spread of 5% of r²SCAN's value.", "log₁₀ of the solubility in this form": {"under CH₄ and H₂": {"100 °C": {"r²SCAN": -36.1, "r²SCAN+rVV10": -33.4, "PBEsol": -34.6, "RPBE": -38.3}, "400 °C": {"r²SCAN": -17.0, "r²SCAN+rVV10": -15.5, "PBEsol": -16.1, "RPBE": -18.2}, "800 °C": {"r²SCAN": -7.8, "r²SCAN+rVV10": -6.9, "PBEsol": -7.3, "RPBE": -8.6}}}, "r²SCAN's lowest form": {"form": "The guest is on a site of Pt, 0.68 Å from its centre. An atom of Pt (3.6 Å from the guest) lies off the sites, or shares one.", "guest's nearest atoms' distances, Å": {"Al": [2.07, 2.11, 2.11, 2.2, 2.2]}, "guest's Bader charge, e": -2.86, "guest's Bader volume, Å³": 21.9, "quanta of the guest's vibrations, meV": [48, 54, 56], "relaxation volume, Å³": -3.7, "strain energy of the fixed cell, eV": 0.0, "atoms around the guest (x y z from it, Å)": "Al 1.28 1.01 -1.28; Al 1.26 0.82 1.49; Al -1.49 0.82 -1.26; Al -1.46 0.74 1.46; Al 1.01 -1.67 -1.01; Al 1.34 -2.14 1.78; Al -1.78 -2.14 -1.34; Al -1.75 -2.20 1.75"}, "other low forms": [{"static energy over that form, eV": {"r²SCAN": 0.01, "r²SCAN+rVV10": 0.0, "PBEsol": -0.03, "RPBE": 0.01}, "in r²SCAN": {"form": "The guest is on a site of Pt, 0.6 Å from its centre. An atom of Pt (3.5 Å from the guest) lies off the sites, or shares one.", "guest's nearest atoms' distances, Å": {"Al": [2.11, 2.11, 2.25, 2.25, 2.35, 2.35]}, "guest's Bader charge, e": -2.9, "guest's Bader volume, Å³": 21.9, "quanta of the guest's vibrations, meV": [39, 48, 54], "relaxation volume, Å³": -5.6, "strain energy of the fixed cell, eV": 0.01, "atoms around the guest (x y z from it, Å)": "Al 1.17 1.07 1.39; Al 1.17 1.07 -1.39; Al -1.58 0.85 1.36; Al -1.58 0.85 -1.36; Al 0.94 -1.67 1.35; Al 0.94 -1.67 -1.35; Al -1.95 -2.08 1.56; Al -1.95 -2.08 -1.56"}}]}, "at the Al vacancy": {"lone vacancy's formation energy, eV": {"r²SCAN": 2.42, "r²SCAN+rVV10": 2.49, "PBEsol": 2.45, "RPBE": 2.06}, "solution energy, with the making of the vacancy, eV": {"from diamond": {"static": {"r²SCAN": 4.09, "r²SCAN+rVV10": 4.09, "PBEsol": 4.08, "RPBE": 3.77}}, "from CH₄, leaving H₂": {"static": {"r²SCAN": 5.44, "r²SCAN+rVV10": 5.31, "PBEsol": 5.37, "RPBE": 5.22}, "with zero-point energies": {"r²SCAN": 4.86, "r²SCAN+rVV10": 4.73, "PBEsol": 4.81, "RPBE": 4.66}}}, "binding energy, eV": {"static": {"r²SCAN": 0.57, "r²SCAN+rVV10": 0.57, "PBEsol": 0.54, "RPBE": 0.56}, "with zero-point energies": {"r²SCAN": 0.56, "r²SCAN+rVV10": 0.55, "PBEsol": 0.52, "RPBE": 0.55}}, "agreement": "r²SCAN, r²SCAN+rVV10, PBEsol and RPBE put the static binding energy from 0.54 to 0.57 eV, a spread of 5% of r²SCAN's value.", "log₁₀ of the vacancies per host atom that would trap half of the guests": {"100 °C": {"r²SCAN": -7.4, "r²SCAN+rVV10": -7.3, "PBEsol": -7.0, "RPBE": -7.3}, "400 °C": {"r²SCAN": -3.9, "r²SCAN+rVV10": -3.9, "PBEsol": -3.7, "RPBE": -3.9}, "800 °C": {"r²SCAN": -2.3, "r²SCAN+rVV10": -2.3, "PBEsol": -2.2, "RPBE": -2.3}}, "in r²SCAN": {"form": "The guest lies 0.77 Å from the nearest site, which is one of Pt. Sites with no atom of their own within 0.7 Å: Pt (0.8 Å from the guest), Al (3.1 Å from the guest). An atom of Pt (2.2 Å from the guest) lies off the sites, or shares one.", "guest's nearest atoms' distances, Å": {"Al": [2.06, 2.08, 2.09, 2.09], "Pt": [2.15]}, "guest's Bader charge, e": -2.38, "guest's Bader volume, Å³": 18.4, "quanta of the guest's vibrations, meV": [49, 60, 69], "relaxation volume, Å³": -10.4, "strain energy of the fixed cell, eV": 0.03, "atoms around the guest (x y z from it, Å)": "Al 1.37 0.69 1.37; Al -1.39 0.69 -1.39; Al 1.39 0.70 -1.39; Al -1.39 0.70 1.39; Pt -0.78 -1.85 -0.78; Al 1.37 -2.27 1.37; Al 1.52 -2.33 -1.54; Al -1.54 -2.33 1.52"}}, "at the Pt vacancy": {"lone vacancy's formation energy, eV": {"r²SCAN": 3.88, "r²SCAN+rVV10": 3.85, "PBEsol": 3.54, "RPBE": 3.51}, "solution energy, with the making of the vacancy, eV": {"from diamond": {"static": {"r²SCAN": 3.87, "r²SCAN+rVV10": 3.78, "PBEsol": 3.72, "RPBE": 3.72}}, "from CH₄, leaving H₂": {"static": {"r²SCAN": 5.22, "r²SCAN+rVV10": 5.0, "PBEsol": 5.01, "RPBE": 5.17}, "with zero-point energies": {"r²SCAN": 4.58, "r²SCAN+rVV10": 4.37, "PBEsol": 4.39, "RPBE": 4.56}}}, "binding energy, eV": {"static": {"r²SCAN": 2.25, "r²SCAN+rVV10": 2.24, "PBEsol": 1.99, "RPBE": 2.07}, "with zero-point energies": {"r²SCAN": 2.3, "r²SCAN+rVV10": 2.28, "PBEsol": 2.02, "RPBE": 2.12}}, "agreement": "r²SCAN, r²SCAN+rVV10, PBEsol and RPBE put the static binding energy from 1.99 to 2.25 eV, a spread of 12% of r²SCAN's value.", "log₁₀ of the vacancies per host atom that would trap half of the guests": {"100 °C": {"r²SCAN": -30.3, "r²SCAN+rVV10": -30.1, "PBEsol": -26.8, "RPBE": -27.9}, "400 °C": {"r²SCAN": -16.7, "r²SCAN+rVV10": -16.6, "PBEsol": -14.7, "RPBE": -15.3}, "800 °C": {"r²SCAN": -10.4, "r²SCAN+rVV10": -10.3, "PBEsol": -9.1, "RPBE": -9.5}}, "in r²SCAN": {"form": "The guest is on a site of Pt, 0.0 Å from its centre.", "guest's nearest atoms' distances, Å": {"Al": [2.42, 2.42, 2.42, 2.42, 2.42, 2.42, 2.42, 2.42]}, "guest's Bader charge, e": -2.8, "guest's Bader volume, Å³": 22.5, "quanta of the guest's vibrations, meV": [24, 24, 24], "relaxation volume, Å³": -14.8, "strain energy of the fixed cell, eV": 0.06, "atoms around the guest (x y z from it, Å)": "Al -1.40 -1.40 -1.40; Al -1.40 1.40 -1.40; Al 1.40 -1.40 -1.40; Al 1.40 1.40 -1.40; Al -1.40 -1.40 1.40; Al -1.40 1.40 1.40; Al 1.40 -1.40 1.40; Al 1.40 1.40 1.40"}}}, "notes_on_the_results": {"doubts": ["In the lowest interstitial at least one of the host's atoms has left its own site, which may take a high barrier. The values assume that such an atom stays near, though it may go off altogether and leave the guest with a vacancy. By the quicker settings, the guest in the undisturbed crystal lies about 0.7 eV higher, and would have a higher solution energy, a stronger binding to vacancies and perhaps a lower barrier, by up to that much."]}, "run_times": ["a perfect crystal, relaxed in r²SCAN in VASP, 5 runs (1 to 3 atoms): 50 to 246 s each on 32 vCPUs (AMD EPYC).", "a perfect crystal, relaxed in PBEsol in VASP, 4 runs (1 to 3 atoms): 27 to 56 s each on 32 vCPUs (AMD EPYC).", "a perfect crystal, relaxed in RPBE in VASP, 4 runs (1 to 3 atoms): 27 to 145 s each on 32 vCPUs (AMD EPYC, Intel Xeon).", "a perfect crystal, relaxed in r²SCAN+rVV10 in VASP, 4 runs (1 to 3 atoms): 52 to 120 s each on 32 vCPUs (AMD EPYC).", "a reference gas, relaxed in r²SCAN in VASP, with its vibrations, 2 runs (2 to 5 atoms): 197 to 443 s each on 16 vCPUs (AMD EPYC).", "a reference gas, relaxed in PBEsol in VASP, with its vibrations, 2 runs (2 to 5 atoms): 195 to 223 s each on 16 vCPUs (AMD EPYC).", "a reference gas, relaxed in RPBE in VASP, with its vibrations, 2 runs (2 to 5 atoms): 90 to 269 s each on 16 vCPUs (AMD EPYC, Intel Xeon).", "a reference gas, relaxed in r²SCAN+rVV10 in VASP, with its vibrations, 2 runs (2 to 5 atoms): 550 to 2,214 s each on 16 vCPUs (AMD EPYC).", "single points in r²SCAN and r²SCAN+rVV10 in VASP, with Bader charges by critic2, and r²SCAN's levels on the fine mesh, 8 runs (95 to 97 atoms): 759 to 3,313 s each on 32 vCPUs (AMD EPYC, Intel Xeon).", "a PBEsol single point in VASP, on the coarse mesh, 8 runs (95 to 97 atoms): 225 to 685 s each on 16 vCPUs (AMD EPYC).", "a RPBE single point in VASP, on the coarse mesh, 8 runs (95 to 97 atoms): 244 to 420 s each on 16 vCPUs (AMD EPYC, Intel Xeon).", "a search for forms and paths with the learned potential PET-OMat-S 1.0, which only proposes structures (97 atoms): 1,889 s on 8 vCPUs (Intel Xeon).", "a search for forms and paths with the learned potential PET-MAD-S 1.6, which only proposes structures (97 atoms): 827 s on 8 vCPUs (AMD EPYC).", "the choice of the next runs, with any further paths from the learned potential PET-OMat-S 1.0, 8 runs: 2 to 414 s each on 4 vCPUs (AMD EPYC, Intel Xeon).", "a r²SCAN single point in VASP, to screen a proposed structure, 28 runs (96 to 97 atoms): 160 to 489 s each on 16 vCPUs (AMD EPYC, Intel Xeon).", "a r²SCAN relaxation in VASP, with the guest's force constants, 9 runs (96 to 97 atoms): 719 to 1,732 s each on 32 vCPUs (AMD EPYC, Intel Xeon).", "a r²SCAN search for a saddle in VASP, with the guest's force constants and a descent to its ends (97 atoms): 2,546 s on 32 vCPUs (AMD EPYC).", "PBEsol single points in VASP, with and without spin, 4 runs (96 to 97 atoms): 635 to 826 s each on 16 vCPUs (AMD EPYC, Intel Xeon).", "a search for single sites' forms with the learned potential PET-MAD-S 1.6, which only proposes structures, 2 runs (95 atoms): 492 to 500 s each on 4 vCPUs (AMD EPYC).", "a search for single sites' forms with the learned potential PET-OMat-S 1.0, which only proposes structures, 2 runs (95 atoms): 286 to 369 s each on 4 vCPUs (AMD EPYC).", "a r²SCAN relaxation in VASP, 2 runs (95 atoms): 400 to 449 s each on 32 vCPUs (AMD EPYC).", "a search for the guest's forms at a vacancy with the learned potential PET-OMat-S 1.0, which only proposes structures, 4 runs (96 atoms): 85 to 208 s each on 8 vCPUs (AMD EPYC, Intel Xeon).", "a search for the guest's forms at a vacancy with the learned potential PET-MAD-S 1.6, which only proposes structures, 2 runs (96 atoms): 107 to 262 s each on 8 vCPUs (Intel Xeon)."]}